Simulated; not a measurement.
{"formula": "Y2AgGa3", "space_group": "P6_3/mmc", "property": "plasma frequency and Fermi velocity", "method": {"name": "r²SCAN", "program": "The DFT code and BoltzTraP2 26.3.1", "known_error": "In our tests on 28 metals, its plasma frequencies missed the measured ones by 13% in the median and were mostly too high, most of all in the magnets Fe and FeSn, at 1.7 and 2.6 times the measured."}, "notes": ["The sums over the Fermi surface are at 300 K, without spin–orbit coupling. The plasma frequency is Drude's, unscreened. All electrons are taken to have one mean free path λ, which isn't calculated. Correlations that make electrons heavier are left out."], "caution": "Some of these results are doubtful; see the notes after them.", "values": {"plasma_frequency_eV": 2.07, "rms_fermi_velocity_1e5_m_per_s": 2.73, "resistivity_times_mean_free_path_1e-16_ohm_m2": 38.1, "lowest_plasma_frequency_eV": 1.86, "highest_plasma_frequency_eV": 2.17, "resistivity_times_mean_free_path_along_best_axis_1e-16_ohm_m2": 35.3, "resistivity_times_mean_free_path_along_worst_axis_1e-16_ohm_m2": 39.7}, "structure": {"cell": {"a": 8.844, "c": 7.353}, "sites": [["Y", "2b", 0, 0, 0.25], ["Y", "6h", 0.4959, 0.9918, 0.25], ["Ag", "4f", "1/3", "2/3", 0.5386], ["Ga", "12k", 0.1656, 0.3312, 0.4792]], "relaxed_in": "r²SCAN", "starting_structure": "a guess, made by putting other elements into another crystal's structure, and relaxing or resizing it with learned potentials"}, "ground_state": {"method": "r²SCAN", "program": "dft", "energy_above_hull_meV_per_atom": 13, "magnetic_order": "none"}, "notes_on_the_results": {"notes": ["The plasma frequency is 2.17 eV in the ab plane and 1.86 along c, with a root mean square of 2.07. On their own k-mesh, these sums have 0.46 states per eV and atom at the Fermi level.", "The resistivity times λ is 39.7 × 10⁻¹⁶ Ω m² in the ab plane and 35.3 along c, with a harmonic mean of 38.1.", "A check of the slopes at some points suggests that the interpolation makes the plasma frequency about 5% too low.", "The remaining notes are on the crystal's structure and ground state.", "The crystal's relaxation moved far from the starting structure."]}, "run_times": {"this_property": ["r²SCAN single point with band energies, 29 runs (24 atoms, 150 k-points): from 16 s (bands at 24 k-points) to 4.1 min (bands at 1,099 k-points) on 16 vCPUs, summing to 57 min.", "BoltzTraP2, band interpolation and Boltzmann transport, 6 runs (24 atoms): from 3 s (9 bands, 24 irreducible k-points) to 33 s (11 bands, 1,710 irreducible k-points) on 4 vCPUs (AMD EPYC), summing to 55 s.", "BoltzTraP2, band interpolation and Boltzmann transport, 2 runs (24 atoms, 11 bands): 2.0 min (4,394 irreducible k-points) and 17 min (12,247 irreducible k-points) on 32 vCPUs (Intel Xeon).", "Together these used 25 vCPU-hours."]}}